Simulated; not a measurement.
{"property": "nucleation of a metal on a surface: a small cluster, flat against heaped", "metal": "W", "atoms": 5, "substrate": "bare θ-TaN(0001), ending in Ta", "series": ["W clusters on bare θ-TaN(0001), ending in Ta, by the number of atoms", "Clusters of 5 atoms on bare θ-TaN(0001), ending in Ta, by the metal", "Clusters of 5 W atoms, by the substrate"], "slab": "The slab was cut from the bulk crystal, with 7 atomic layers, and Ta outermost on both sides. The lowest 3 are held at the bulk's places. Its cell has 84 atoms. θ-TaN has the structure of WC, and isn't the usual hexagonal phase, ε. Barrier films are mostly cubic or amorphous.", "method": "Plane-wave PAW DFT, with a dipole correction, a 3×3 k-mesh and 0.15 eV of Gaussian smearing, from which the energies are extrapolated to none. PBEsol (cutoff 510 eV) chose the structures. r²SCAN+rVV10 (510 eV) and RPBE (510 eV) relaxed those again wherever they give a value, with no wider search. All are on r²SCAN+rVV10's lattice. In the DFT code each final energy had a search for lower electronic states with collinear spins, which doesn't try every magnetic order. There is no spin–orbit, zero-point or thermal term, and no vibrations were calculated. The free atom is in each method's lowest state, which needn't be the real atom's.", "search": "The learned potentials PET-MAD-S v1.6.0 and PET-OMat-S v1.0.0 (with D3) and a third one relaxed 470 random, grown and altered starts, and any that split or came within 4.3 Å of its periodic image was dropped. PBEsol at 450 eV on a 2×2 k-mesh shifted off Γ began to relax 22 of their low structures, and went on with 8, of which 4 had the full settings. A potential also chose some of the relaxations' steps, but every structure here ends on DFT's own forces (at most 0.06 eV/Å, or 0.08 in the other relaxed methods).", "definitions": "A cluster is heaped if an atom sits on top of others, or stands over 1.2 Å above one and clearly further from the slab, so an upright one counts. Any other is called flat, and can be tilted, puckered or even three-dimensional. Either may be a saddle. One under which a bond of the slab has parted counts apart, as reacted. Reactions, alloying and defects weren't searched for. But for their difference, the energies are of the lower of flat and heaped, and a positive binding is a gain.", "known_errors": "This method missed our own marks against measurements. In r²SCAN+rVV10, dimers' binding on metals had a median error of 47% (0.09 eV; always guessing the measured median gives 34%), too strong in 6 of 14, with the right sign in 10 of 11 changes over 0.1 eV. Lone atoms' binding, nearly all on metals, had a median error of 26% (0.53 eV; always guessing the measured median gives 15%), too strong in 21 of 26, with the right sign in 48 of 62 changes over 0.1 eV. Whether the flat cluster of six is the lower gave the observed wetting in 50 of 59 pairs, and wrongly said 'wets' in 9 and 'does not wet' in 0, while guessing that metals alone are wetted gets 50. No nitride, silica or passivated face was among these. A search of twice the effort from another seed, on 25 random pairs of this sort, ended over 0.1 eV lower for 8 of 129 structures and as much higher for 1 (by at most 1.2 eV, or 11% of that one's binding against free atoms). It found 6 forms that the first hadn't, and missed 3. With a denser mesh (and a metal one layer thicker) or a wider sheet, the binding per atom of 12 clusters of four against free atoms moved by at most 0.09 eV (2%). Heaped less flat moved by at most 0.11 eV (10% of its mean size), but for one case whose new search missed the lowest heap, by 2.0 eV.", "doubts": ["Some of these results are doubtful; see the notes after them."], "energies_eV": {"heaped less flat, for the whole cluster (positive if flat is lower)": {"PBEsol": 1.29, "r²SCAN+rVV10": 1.31, "RPBE": 1.08}, "binding per atom, against lone adatoms": {"PBEsol": 0.78, "r²SCAN+rVV10": 0.64, "RPBE": 0.59}, "binding of the last atom, against a lone adatom": {"PBEsol": 0.65, "r²SCAN+rVV10": 0.45, "RPBE": 0.37}, "energy per atom over the bulk metal": {"PBEsol": 1.2, "r²SCAN+rVV10": 1.23, "RPBE": 1.07}, "binding per atom, against free atoms": {"PBEsol": 7.95, "r²SCAN+rVV10": 7.13, "RPBE": 6.58}, "binding against two clusters, of 3 and 2 atoms": {"PBEsol": 1.12, "r²SCAN+rVV10": 0.87, "RPBE": 0.71}}, "agreement_on_the_sign": {"heaped less flat, for the whole cluster (positive if flat is lower)": "all 3 methods agree", "binding per atom, against lone adatoms": "all 3 methods agree"}, "structures_in_PBEsol": {"surface_cell_ang": [[10.15, 0.0], [-5.07, 8.79]], "flat": {"shape": "planar", "raised_atoms": 0, "distances_between_neighbours_ang": [2.45, 2.49, 2.5, 2.59, 2.61, 2.98, 3.14], "each_atom's_nearest_in_the_slab_ang": ["Ta 2.54, Ta 2.65, Ta 2.78", "Ta 2.64, Ta 2.64", "Ta 2.60, Ta 2.63", "Ta 2.63, Ta 2.65", "Ta 2.64, Ta 2.65, Ta 2.96"], "heights_over_the_clean_slab's_highest_atom_but_H_ang": [2.06, 2.14, 2.17, 2.13, 2.17], "largest_move_of_a_slab_atom_but_H_ang": 0.11, "bader_charge_e": -1.73, "atoms'_Hirshfeld_moments_muB": [0.0, 0.0, 0.0, 0.0, 0.0], "moment_of_the_cell_muB": 0.0, "work_function_eV": 3.77, "binding_within_the_cluster_lifted_off_and_frozen_eV": 18.17, "binding_of_that_frozen_cluster_to_the_slab_eV": 21.57, "distance_to_its_periodic_image_ang": 5.2, "atoms_from_its_middle_ang": ["W -1.58 2.50 -0.08", "W 0.32 0.87 0.01", "W 2.44 -0.62 0.03", "W 0.49 -2.11 0.00", "W -1.67 -0.64 0.04"], "nearest_slab_atoms_ang": ["Ta -2.23 3.82 -2.15", "Ta 2.85 -2.07 -2.08", "Ta 2.84 0.88 -2.08", "Ta 0.31 -0.63 -2.17", "Ta -2.17 -2.11 -2.10", "Ta 0.30 2.43 -2.13", "Ta -2.16 0.87 -2.08", "Ta 0.31 -3.60 -2.19"]}, "heaped": {"shape": "three-dimensional", "raised_atoms": 1, "distances_between_neighbours_ang": [2.39, 2.42, 2.5, 2.51, 2.58, 2.84, 2.85, 2.9], "each_atom's_nearest_in_the_slab_ang": ["Ta 2.56, Ta 2.65", "Ta 3.72", "Ta 2.55, Ta 2.81", "Ta 2.59, Ta 2.73, Ta 2.90", "Ta 2.58, Ta 2.64"], "heights_over_the_clean_slab's_highest_atom_but_H_ang": [2.1, 3.62, 2.22, 2.11, 2.12], "largest_move_of_a_slab_atom_but_H_ang": 0.11, "bader_charge_e": -1.13, "atoms'_Hirshfeld_moments_muB": [0.0, 0.0, 0.0, 0.0, 0.0], "moment_of_the_cell_muB": 0.0, "work_function_eV": 3.87, "binding_within_the_cluster_lifted_off_and_frozen_eV": 20.64, "binding_of_that_frozen_cluster_to_the_slab_eV": 17.81, "distance_to_its_periodic_image_ang": 6.4, "atoms_from_its_middle_ang": ["W 0.21 1.91 -0.33", "W 0.09 -0.17 1.19", "W -1.87 0.51 -0.21", "W -0.42 -1.94 -0.33", "W 1.98 -0.31 -0.31"], "nearest_slab_atoms_ang": ["Ta -0.83 -0.23 -2.42", "Ta -0.98 2.68 -2.46", "Ta 1.61 -1.79 -2.40", "Ta -0.94 -3.24 -2.51", "Ta 1.65 1.21 -2.45", "Ta -3.46 1.19 -2.44", "Ta 4.18 -0.30 -2.40", "Ta 1.59 4.13 -2.42"]}}, "lone_adatom": {"binding_against_the_free_atom_eV": {"PBEsol": 7.17, "r²SCAN+rVV10": 6.48, "RPBE": 5.99}, "in_PBEsol": {"each_atom's_nearest_in_the_slab_ang": ["Ta 2.56, Ta 2.56, Ta 2.56"], "heights_over_the_clean_slab's_highest_atom_but_H_ang": [1.88], "largest_move_of_a_slab_atom_but_H_ang": 0.06, "bader_charge_e": -0.57, "atoms'_Hirshfeld_moments_muB": [0.0], "moment_of_the_cell_muB": 0.0, "work_function_eV": 4.51}}, "free_atom's_unpaired_electrons": {"PBEsol": 6.0, "r²SCAN+rVV10": 6.0, "RPBE": 6.0}, "bulk_metal_cohesive_energy_eV": {"PBEsol": 9.14, "r²SCAN+rVV10": 8.35, "RPBE": 7.66}, "clean_slab_in_PBEsol": {"work_function_eV": 5.13}, "other_runs": "Those of the lone adatom, the clean slab and the other references are in this pair's record of two atoms, and each smaller cluster's in its own.", "notes_on_the_results": {"doubts": ["With 5 W a learned potential gave a lower structure that came too near its periodic image, such as an endless chain, so a larger cell may hold a lower and longer shape.", "The program questioned the state or energy of the flat cluster of 4 in r²SCAN+rVV10 (unconfirmed_state), the heaped cluster of 4 in r²SCAN+rVV10 (unconfirmed_state) and the clean slab in r²SCAN+rVV10 (lower_energy_magnetic_state, unconfirmed_state).", "The clean slab is magnetic in r²SCAN+rVV10, which may be an artefact, and the energies there include whatever of that magnetism the metal quenches."]}, "run_times": ["relaxations with a learned potential, and not DFT, 5 runs (89 atoms): 1 to 16 s each on one shared H100.", "search for a cluster's structures on the learned potential PET-MAD-S v1.6.0 (89 atoms): 426 s on 8 vCPUs (AMD EPYC).", "search for a cluster's structures on the learned potential PET-OMat-S v1.0.0 (89 atoms): 298 s on 8 vCPUs (AMD EPYC).", "PBEsol points of a first look at a cluster, in the DFT code, 10 runs (89 atoms): 190 to 252 s each on 8 vCPUs (AMD EPYC).", "PBEsol points of a first look at a cluster (first steps chosen on PET-MAD-S v1.6.0, corrected to them), in the DFT code, 5 runs (89 atoms): 196 to 242 s each on 8 vCPUs (AMD EPYC).", "PBEsol points of a first look at a cluster (first steps chosen on PET-OMat-S v1.0.0, corrected to them), in the DFT code, 7 runs (89 atoms): 213 to 289 s each on 8 vCPUs (AMD EPYC, Intel Xeon).", "PBEsol points that relax a cluster (first steps chosen on PET-OMat-S v1.0.0, corrected to them), in the DFT code, 3 runs (89 atoms): 138 to 236 s each on 8 vCPUs (AMD EPYC).", "PBEsol points that relax a cluster (first steps chosen on PET-MAD-S v1.6.0, corrected to them), in the DFT code, 2 runs (89 atoms): 132 to 162 s each on 8 vCPUs (AMD EPYC).", "PBEsol points that relax a cluster, with the search for lower states (first steps chosen on PET-OMat-S v1.0.0, corrected to them), in the DFT code, 2 runs (89 atoms): 509 to 615 s each on 16 vCPUs (AMD EPYC).", "PBEsol points that relax a cluster, with the search for lower states, in the DFT code (89 atoms): 880 s on 16 vCPUs (AMD EPYC).", "PBEsol points that relax a cluster, with the search for lower states (first steps chosen on PET-MAD-S v1.6.0, corrected to them), in the DFT code (89 atoms): 602 s on 16 vCPUs (AMD EPYC).", "r²SCAN+rVV10 points that relax a cluster, with the search for lower states (first steps chosen on PET-OMat-S v1.0.0, corrected to them), in the DFT code (89 atoms): 3,741 s on 16 vCPUs (AMD EPYC).", "RPBE points that relax a cluster, with the search for lower states (first steps chosen on PET-OMat-S v1.0.0, corrected to them), in the DFT code (89 atoms): 658 s on 16 vCPUs (AMD EPYC).", "PBEsol single points of a cluster lifted off its slab, with the search for lower states, in the DFT code, 2 runs (5 atoms): 49 to 89 s each on 8 vCPUs (AMD EPYC).", "r²SCAN+rVV10 points that relax a cluster, with the search for lower states (first steps chosen on PET-MAD-S v1.6.0, corrected to them), in the DFT code (89 atoms): 3,615 s on 16 vCPUs (AMD EPYC).", "RPBE points that relax a cluster, with the search for lower states (first steps chosen on PET-MAD-S v1.6.0, corrected to them), in the DFT code (89 atoms): 945 s on 16 vCPUs (AMD EPYC)."]}